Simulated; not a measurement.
{"material": "Pm-3n Mo₃Ga(100) on R-3c Fe₂O₃(10-11)", "family": "metals on semiconductors and insulators", "design": {"substrate": "Fe2O3", "film": "Mo3Ga", "fit": 1}, "method": "One abrupt interface between two stoichiometric slabs in vacuum, at 0 K, with the film strained to the substrate. Indices are on the axes of each space group's standard setting. Each crystal was relaxed beforehand in r²SCAN+rVV10 in VASP. The learned potential PET-MAD ranked its faces and endings, and with D3 chose the arrangement, and but for magnetic metals and some other magnets set the film's thinning and inner displacements and each slab's far face, which DFT holds as they are. r²SCAN+rVV10 in our DFT code (PAW, 480 eV, dipole correction) relaxed up to 6 Å on each side of the interface, and the same atoms of each slab alone, for up to three pairs of endings. The values are those of the pair with the highest work of separation less the cost of its two cuts, which is the potential's less what the bare slabs gain in DFT. Band edges are those of the unstrained bulk crystals in HSE06, plus any spin–orbit shift from r²SCAN in VASP, lined up by the atoms' potentials in each slab's middle, and followed to the interface along any field there.", "check_against_measurements": {"summary": "The barriers were compared with published measurements on 249 pairs, whatever face was measured and with a pair's two barriers related by its measured gap, and were 0.45 eV off for electrons and 0.53 for holes (root mean square), with the largest misses on wide gaps. Their differences between two substrates under one metal beat predicting none, though for electrons only narrowly without the gaps of over 5 eV, but those between two metals on one substrate didn't: they were 0.44 eV off against 0.38, though 70% of those measured at 0.2 eV or more had the right sign. The works were compared with those of 62 pairs, mostly from liquid drops on ceramics or glass and then raised by 28% (the median by which the solid metals' calculated surface energies exceed their liquids' measured surface tensions), and were 0.76 J/m² too high on average, most of all on nitrides, SiC and diamond, and their differences were worse than predicting none (1.04 against 0.54 J/m²). The dipole is unchecked. Where two metals' barriers were calculated to differ by 0.65 eV or more, the measured difference was typically a third of that, so a ranking of metals is the calculation's, and may not hold in real contacts. The 25 electron barriers that were calculated at 0.6 eV or less, with 1.5 eV or more for holes, were 0.5 eV too low on average. About a fifth of the library was added after this comparison: most of its magnets, ordered alloys and semimetals, every crystal of over 24 atoms, and those with Pr, Nd or a noble gas. Eleven electron barriers with those metals, seven of them Cr's, were then 0.77 eV off, or 0.43 without Cr on BN, which was 2.2 eV too low. Three more were stopped unfinished.", "properties": {"electron barrier": {"bar": "missed, with an error in a change of substrate of 0.63 eV, against a bar of 0.40 and 1.31 for predicting no change", "least_change_taken_as_resolved": "0.65 eV"}, "hole barrier": {"bar": "missed, with an error in a change of substrate of 0.80 eV, against a bar of 0.40 and 1.71 for predicting no change", "least_change_taken_as_resolved": "0.8 eV"}}, "failed": {"a barrier's change between two metals on one substrate": "an error of 0.44 eV, against a bar of 0.40 and 0.38 for predicting no change", "work of separation": "an error in a change of 1.04 J/m², against a bar of 0.45 and 0.54 for predicting no change"}}, "known_limit": "Against measurements of liquid metals on crystals with a gap, this method's works of separation did worse than predicting no change. They are those of ideal, clean faces, and can be many times the measured ones, above all on diamond, SiC and nitrides. Our DFT code often warns that a k-mesh, which is shifted off Γ, lacks the crystal's symmetry. For 107 bulk crystals with that warning, the HSE06 gaps were within 0.1 eV of VASP's. Its effect on the slabs is untested.", "warnings": ["HSE06 can miss a magnet's gap by over 1 eV. It makes those of iron(III)'s and chromium(III)'s oxides too wide, and those of manganese(II)'s compounds too narrow.", "Nothing tests how far the two crystals would react in time, or whether this interface could be grown. Other faces, endings or oxygen contents can give very different values."], "substrate": {"formula": "Fe2O3", "space_group": "R-3c", "lattice_lengths_A": [4.993, 4.993, 13.698], "face": "(10-11)", "cells_in_the_ending": 1, "outer_planes_before_relaxing": "O, Fe at 0.4 Å, O at 0.8 Å, Fe at 1.2 Å", "on_the_relaxed_bare_face": "each element's outermost atom lies at a depth of 0.0 Å for O and 0.7 Å for Fe", "space_group_note": "The group is that without the spins. The cell was relaxed in a magnetic order of lower symmetry.", "hse06_gap_eV": 3.44, "r2scan_rvv10_gap_without_spin_orbit_coupling_eV": 1.54, "spin_orbit_coupling_included": false, "bare_ionisation_energy_eV": 7.53, "bare_electron_affinity_eV": 4.09}, "film": {"formula": "Mo3Ga", "space_group": "Pm-3n", "lattice_lengths_A": [4.935, 4.935, 4.935], "face": "(100)", "cells_in_the_ending": 1, "outer_planes_before_relaxing": "Mo, Mo₂Ga at 1.2 Å, Mo at 2.5 Å", "on_the_relaxed_bare_face": "each element's outermost atom lies at a depth of 0.0 Å for Mo and 0.9 Å for Ga", "note": "The lattice lengths are the unstrained crystal's, and the bare levels the strained film's.", "bare_work_function_eV": 4.2}, "fit": "2 cells of Mo₃Ga(100) on 2 of Fe₂O₃(10-11), with [010] along [1-210], in 47.8 Å² and 150 atoms; the film is strained by +1.2% and −3.0% in the plane and +0.6% along its normal", "values": {"electron_barrier_eV": 1.08, "hole_barrier_eV": 2.36, "work_of_separation_J_per_m2": 2.86, "shortest_distance_across_A": 1.9, "interface_dipole_eV": -0.97}, "standard_errors": {}, "definitions": {"electron_barrier_eV": "The substrate's conduction edge less the Fermi level.", "hole_barrier_eV": "The Fermi level less the substrate's valence edge.", "work_of_separation_J_per_m2": "The energy to part the interface into two relaxed slabs, with the film still strained.", "shortest_distance_across_A": "The shortest distance between an atom of the substrate and one of the film.", "interface_dipole_eV": "How far joining raises the film's levels against the substrate's, from where a common vacuum level puts them."}, "search": ["the learned potential PET-MAD, with D3's dispersion, relaxed 32 placings of 2 pairs of endings, and has a work of separation of 2.77 J/m² for this one", "Fe₂O₃ ends, before relaxing and in one cell of its face, in O, Fe at 0.4 Å, O at 0.8 Å, Fe at 1.2 Å", "Mo₃Ga ends, before relaxing and in one cell of its face, in Mo, Mo₂Ga at 1.2 Å, Mo at 2.5 Å", "the potential has no spin, and was given Ga in place of Fe"], "other_endings": ["in the same DFT with Mo₃Ga ending in Mo₂Ga, Mo at 1.2 Å, Mo₂Ga at 2.5 Å, which ranks 0.56 J/m² behind: electron barrier 1.25 eV, hole barrier 2.19 eV, dipole −0.60 eV and work of separation 2.43 J/m², with a bare work function of 4.74 eV for Mo₃Ga and Mo–O nearest across (its joined cell's furthest atom, of Fe, moved 0.71 Å)"], "bonding": "shortest distance across 1.90 Å (Mo–O, the film's atom first); contacts within 1.17 times their covalent radii and 0.7 Å of both atoms' shortest: Mo–O 14.6 per nm² at 1.90–2.41 Å, Mo–Fe 8.4 per nm² at 2.60–2.73 Å, Ga–Fe 4.2 per nm² at 2.67–2.89 Å", "magnetism": ["bulk Fe₂O₃ is antiferromagnetic, with 3.9 µB on Fe, which came lowest from 10 collinear starts in VASP's r²SCAN before it was relaxed, by 102 meV for each magnetic atom; longer and non-collinear orders weren't tried, and the real crystal's may differ", "in our DFT code's spheres, which differ from VASP's, its magnetic atoms nearest the interface have 3.1 to 3.5 µB on Fe, against 3.4 to 3.5 µB on Fe at the bare face; inside the slab they have 3.6 to 3.7 µB on Fe", "Fe₂O₃'s cells are counted as magnetic ones, and its slab's moments needn't cancel", "with spins started as in the bulk, the joined cell has 2.1 µB, and its parts 0.0"], "moments_of_the_structures_atoms_bohr_magnetons": [-0.02, 3.4, -0.12, -3.48, -0.01, 0.13, -3.66, 0.0, 3.6, 0.04, 0.03, 3.68, 0.02, -3.68, -0.0, 0.0, -3.65, 0.0, 3.69, -0.0, 0.0, 3.69, -0.0, -3.69, -0.0, 0.0, -3.69, 0.0, 3.69, -0.0, -0.0, 3.69, 0.0, -3.69, -0.0, 0.0, -3.69, 0.0, 3.69, 0.01, 0.0, 3.67, -0.01, -3.68, 0.02, -0.01, -3.67, -0.0, 3.64, 0.06, 0.04, 3.56, 0.19, -3.06, 0.02, -0.02, 3.4, -0.12, -3.48, -0.01, 0.13, -3.66, 0.0, 3.6, 0.04, 0.03, 3.68, 0.02, -3.68, -0.0, 0.0, -3.65, 0.0, 3.69, -0.0, 0.0, 3.69, -0.0, -3.69, -0.0, -0.0, -3.69, 0.0, 3.69, 0.0, -0.0, 3.69, -0.0, -3.69, 0.0, -0.0, -3.69, 0.0, 3.69, -0.01, 0.0, 3.69, 0.01, -3.66, 0.0, 0.01, -3.68, 0.03, 3.64, 0.03, 0.0, 3.46, 0.06, -3.18, 0.02, 0.03, 0.02, -0.0, -0.0, 0.01, 0.01, -0.0, 0.02, 0.0, -0.0, 0.0, -0.02, 0.03, -0.0, -0.0, 0.05, -0.03, 0.24, 0.01, -0.13, 0.02, 0.03, 0.0, 0.01, 0.01, 0.01, 0.0, 0.02, -0.0, 0.01, -0.0, -0.01, 0.04, -0.0, -0.0, 0.03, 0.24, 0.01, 0.01, -0.12], "structure": {"cell_A": [[4.993, 0.0, 0.0], [0.0, 9.576, 0.0], [0.0, 0.0, 48.0]], "symbols": "O Fe O Fe O O Fe O Fe O O Fe O Fe O O Fe O Fe O O Fe O Fe O O Fe O Fe O O Fe O Fe O O Fe O Fe O O Fe O Fe O O Fe O Fe O O Fe O Fe O O Fe O Fe O O Fe O Fe O O Fe O Fe O O Fe O Fe O O Fe O Fe O O Fe O Fe O O Fe O Fe O O Fe O Fe O O Fe O Fe O O Fe O Fe O O Fe O Fe O Mo Mo Ga Mo Mo Mo Ga Mo Mo Mo Ga Mo Mo Mo Ga Mo Mo Mo Ga Mo Mo Mo Ga Mo Mo Mo Ga Mo Mo Mo Ga Mo Mo Mo Ga Mo Mo Mo Ga Mo", "substrate_atoms": 110, "positions_from_the_learned_potential_A": [[1.43, 3.45, 6.77], [4.92, 2.82, 7.53], [3.7, 1.43, 7.63], [4.68, 9.39, 7.97], [4.02, 4.34, 8.26], [0.79, 2.04, 9.08], [2.46, 1.18, 9.18], [1.39, 4.58, 9.73], [0.0, 3.21, 10.31], [3.24, 2.47, 10.51], [1.72, 0.17, 10.97], [2.49, 4.23, 11.33], [1.02, 2.84, 11.84], [2.5, 1.47, 12.2], [4.23, 0.7, 12.56], [3.26, 3.25, 13.04], [4.99, 2.48, 13.4], [1.53, 1.1, 13.83], [2.5, 4.51, 14.27], [0.77, 3.75, 14.63], [4.23, 1.5, 15.1], [2.5, 0.74, 15.46], [3.46, 4.15, 15.89], [0.0, 2.77, 16.33], [1.73, 2.01, 16.69], [0.77, 4.55, 17.16], [2.5, 3.79, 17.52], [4.03, 2.41, 17.95], [2.5, 1.03, 18.39], [0.77, 0.26, 18.75], [1.73, 2.81, 19.22], [4.99, 2.04, 19.58], [3.46, 0.66, 20.02], [2.5, 4.07, 20.45], [4.23, 3.31, 20.81], [0.77, 1.06, 21.28], [2.5, 0.3, 21.64], [1.53, 3.71, 22.08], [0.0, 2.33, 22.51], [3.26, 1.56, 22.87], [4.23, 4.11, 23.34], [2.5, 3.36, 23.67], [0.98, 1.98, 24.15], [2.51, 0.62, 24.52], [1.7, 4.59, 24.93], [3.26, 2.39, 25.4], [4.98, 1.6, 25.75], [1.56, 0.27, 26.15], [2.42, 3.67, 26.55], [0.76, 2.85, 27.14], [4.32, 0.59, 27.38], [4.88, 4.6, 27.64], [3.41, 3.55, 28.18], [0.32, 1.54, 28.71], [2.15, 1.09, 29.02], [3.92, 8.24, 6.77], [2.43, 7.61, 7.53], [1.21, 6.22, 7.63], [2.18, 4.6, 7.97], [1.52, 9.13, 8.26], [3.29, 6.83, 9.08], [4.96, 5.97, 9.18], [3.89, 9.36, 9.73], [2.5, 8.0, 10.31], [0.74, 7.26, 10.51], [4.21, 4.96, 10.97], [4.99, 9.02, 11.33], [3.51, 7.63, 11.84], [0.0, 6.26, 12.2], [1.73, 5.49, 12.56], [0.77, 8.04, 13.04], [2.5, 7.27, 13.4], [4.03, 5.89, 13.83], [0.0, 9.3, 14.27], [3.26, 8.54, 14.63], [1.73, 6.29, 15.1], [4.99, 5.53, 15.46], [0.96, 8.94, 15.89], [2.5, 7.56, 16.33], [4.23, 6.79, 16.69], [3.26, 9.34, 17.16], [4.99, 8.57, 17.52], [1.53, 7.19, 17.95], [0.0, 5.81, 18.39], [3.26, 5.05, 18.75], [4.23, 7.59, 19.22], [2.5, 6.83, 19.58], [0.96, 5.45, 20.02], [0.0, 8.86, 20.45], [1.73, 8.1, 20.81], [3.26, 5.85, 21.28], [4.99, 5.09, 21.64], [4.03, 8.5, 22.08], [2.5, 7.12, 22.51], [0.77, 6.35, 22.87], [1.73, 8.9, 23.34], [0.0, 8.15, 23.67], [3.48, 6.79, 24.15], [0.01, 5.42, 24.51], [4.25, 9.42, 24.92], [0.81, 7.17, 25.36], [2.53, 6.45, 25.8], [3.97, 5.08, 26.1], [0.05, 8.44, 26.55], [3.36, 7.7, 27.07], [1.62, 5.4, 27.33], [2.55, 9.34, 27.68], [1.0, 8.18, 28.19], [1.67, 6.51, 28.87], [4.81, 5.84, 29.13], [4.79, 5.37, 40.87], [2.32, 5.38, 40.87], [1.05, 2.98, 41.23], [3.55, 2.98, 40.0], [1.06, 4.17, 38.66], [1.06, 1.79, 38.65], [3.55, 5.37, 38.56], [3.55, 2.98, 37.42], [4.79, 5.38, 36.19], [2.31, 5.38, 36.19], [1.06, 2.98, 36.19], [3.55, 2.98, 34.97], [1.06, 4.17, 33.73], [1.05, 1.79, 33.7], [3.59, 5.39, 33.75], [3.52, 3.0, 32.46], [4.78, 5.42, 31.2], [2.33, 5.36, 31.38], [0.95, 3.03, 31.19], [3.39, 2.7, 30.0], [4.79, 0.58, 40.87], [2.32, 0.59, 40.87], [1.05, 7.77, 41.23], [3.55, 7.77, 40.0], [1.06, 8.96, 38.66], [1.06, 6.58, 38.65], [3.55, 0.59, 38.56], [3.55, 7.77, 37.42], [4.79, 0.59, 36.19], [2.31, 0.59, 36.19], [1.06, 7.77, 36.19], [3.56, 7.78, 34.97], [1.05, 8.97, 33.74], [1.08, 6.57, 33.71], [3.53, 0.59, 33.73], [3.61, 7.78, 32.42], [4.74, 0.55, 31.34], [2.32, 0.64, 31.15], [1.19, 7.83, 31.26], [3.83, 7.55, 29.99]], "relaxed_positions_A": [[1.43, 3.45, 6.77], [4.92, 2.82, 7.53], [3.7, 1.43, 7.63], [4.68, 9.39, 7.97], [4.02, 4.34, 8.26], [0.79, 2.04, 9.08], [2.46, 1.18, 9.18], [1.39, 4.58, 9.73], [0.0, 3.21, 10.31], [3.24, 2.47, 10.51], [1.72, 0.17, 10.97], [2.49, 4.23, 11.33], [1.02, 2.84, 11.84], [2.5, 1.47, 12.2], [4.23, 0.7, 12.56], [3.26, 3.25, 13.04], [4.99, 2.48, 13.4], [1.53, 1.1, 13.83], [2.5, 4.51, 14.27], [0.77, 3.75, 14.63], [4.23, 1.5, 15.1], [2.5, 0.74, 15.46], [3.46, 4.15, 15.89], [0.0, 2.77, 16.33], [1.73, 2.01, 16.69], [0.77, 4.55, 17.16], [2.5, 3.79, 17.52], [4.03, 2.41, 17.95], [2.5, 1.03, 18.39], [0.77, 0.26, 18.75], [1.73, 2.81, 19.22], [4.99, 2.04, 19.58], [3.46, 0.66, 20.02], [2.5, 4.07, 20.45], [4.23, 3.31, 20.81], [0.77, 1.06, 21.28], [2.5, 0.3, 21.64], [1.53, 3.71, 22.08], [0.0, 2.33, 22.51], [3.26, 1.56, 22.87], [4.23, 4.11, 23.34], [2.5, 3.33, 23.69], [0.95, 1.95, 24.16], [2.47, 0.58, 24.6], [1.7, 4.59, 24.9], [3.26, 2.35, 25.4], [4.97, 1.59, 25.8], [1.55, 0.17, 26.24], [2.43, 3.64, 26.54], [0.77, 2.79, 27.11], [4.24, 0.6, 27.48], [4.94, 4.51, 27.66], [3.39, 3.48, 28.18], [0.34, 1.45, 28.77], [2.19, 1.2, 29.11], [3.92, 8.24, 6.77], [2.43, 7.61, 7.53], [1.21, 6.22, 7.63], [2.18, 4.6, 7.97], [1.52, 9.13, 8.26], [3.29, 6.83, 9.08], [4.96, 5.97, 9.18], [3.89, 9.36, 9.73], [2.5, 8.0, 10.31], [0.74, 7.26, 10.51], [4.21, 4.96, 10.97], [4.99, 9.02, 11.33], [3.51, 7.63, 11.84], [0.0, 6.26, 12.2], [1.73, 5.49, 12.56], [0.77, 8.04, 13.04], [2.5, 7.27, 13.4], [4.03, 5.89, 13.83], [0.0, 9.3, 14.27], [3.26, 8.54, 14.63], [1.73, 6.29, 15.1], [4.99, 5.53, 15.46], [0.96, 8.94, 15.89], [2.5, 7.56, 16.33], [4.23, 6.79, 16.69], [3.26, 9.34, 17.16], [4.99, 8.57, 17.52], [1.53, 7.19, 17.95], [0.0, 5.81, 18.39], [3.26, 5.05, 18.75], [4.23, 7.59, 19.22], [2.5, 6.83, 19.58], [0.96, 5.45, 20.02], [0.0, 8.86, 20.45], [1.73, 8.1, 20.81], [3.26, 5.85, 21.28], [4.99, 5.09, 21.64], [4.03, 8.5, 22.08], [2.5, 7.12, 22.51], [0.77, 6.35, 22.87], [1.73, 8.9, 23.34], [-0.01, 8.15, 23.71], [3.45, 6.79, 24.18], [0.01, 5.4, 24.53], [4.2, 9.37, 24.97], [0.8, 7.16, 25.44], [2.53, 6.43, 25.87], [4.01, 5.04, 26.13], [0.02, 8.43, 26.64], [3.26, 7.6, 27.37], [1.69, 5.34, 27.38], [2.55, 9.37, 27.88], [0.72, 8.13, 28.41], [1.71, 6.52, 28.87], [4.79, 5.8, 29.09], [4.82, 5.37, 40.8], [2.35, 5.37, 40.8], [1.08, 2.98, 41.15], [3.58, 2.98, 39.93], [1.09, 4.17, 38.58], [1.09, 1.79, 38.58], [3.58, 5.37, 38.49], [3.59, 2.98, 37.35], [4.83, 5.37, 36.11], [2.34, 5.37, 36.11], [1.09, 2.98, 36.11], [3.58, 2.97, 34.88], [1.09, 4.16, 33.63], [1.08, 1.77, 33.63], [3.61, 5.39, 33.65], [3.54, 2.98, 32.43], [4.78, 5.42, 31.1], [2.37, 5.35, 31.25], [0.95, 3.02, 31.12], [3.44, 2.78, 29.95], [4.82, 0.58, 40.8], [2.35, 0.59, 40.8], [1.08, 7.77, 41.15], [3.58, 7.76, 39.93], [1.09, 8.95, 38.58], [1.09, 6.58, 38.58], [3.58, 0.58, 38.49], [3.59, 7.77, 37.35], [4.83, 0.59, 36.11], [2.34, 0.58, 36.11], [1.09, 7.77, 36.11], [3.59, 7.76, 34.85], [1.09, 8.95, 33.63], [1.1, 6.56, 33.63], [3.56, 0.57, 33.66], [3.65, 7.77, 32.32], [4.78, 0.55, 31.23], [2.36, 0.63, 31.12], [1.24, 7.8, 31.17], [3.95, 7.61, 29.67]], "largest_force_eV_per_A": 0.072}, "run_times": ["structure search with the learned potential PET-MAD and D3 (150 atoms): 301 s on 16 vCPUs (Intel Xeon).", "r²SCAN+rVV10 potentials and edges of a bulk crystal in our DFT code (10 atoms): 8 s on 16 vCPUs (AMD EPYC).", "HSE06 band edges of a bulk crystal in our DFT code (10 atoms): 16 s on 16 vCPUs (AMD EPYC).", "r²SCAN+rVV10 relaxation of a slab in our DFT code, 6 runs (40 to 150 atoms): 72 to 2,975 s each on 16 vCPUs (AMD EPYC, Intel Xeon).", "r²SCAN+rVV10 single point of a slab in our DFT code, 3 runs (110 to 150 atoms): 128 to 1,014 s each on 60 vCPUs (Intel Xeon).", "r²SCAN+rVV10 single point of a slab in our DFT code, 2 runs (40 atoms): 46 to 48 s each on 16 vCPUs (AMD EPYC)."]}